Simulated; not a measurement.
{"formula": "Ca2Pd4GaSn3", "space_group": "P-4m2", "property": "Bader charges", "method": {"name": "r²SCAN, with Bader's analysis of the density", "program": "our DFT code", "known_error": "In our tests on over 100 crystals, our DFT code's and VASP's mean charges of an element differed by 0.01 e in the median, and by about 0.3 e at most, in perchlorates, where our DFT code's match a calculation with all the electrons."}, "notes": ["Sites are numbered by element in the order of the structure's list, and are given only where an element's atoms differ by 0.05 e or more.", "A Bader charge is not an oxidation state: in a salt it's usually smaller, and in an alloy it also counts how the atoms share the space.", "Our own script averages the atoms' charges, and gives any maximum of the density on a bond between two like atoms of a non-metal or metalloid to those atoms.", "Electrons between the atoms, as in an electride, count as an atom's unless the density has a maximum there.", "The values leave out spin–orbit coupling."], "values": {"mean_charges_e": {"Ca": 1.45, "Pd": -0.91, "Ga": 0.2, "Sn": 0.18}, "charges_of_unlike_sites_e": {"Pd1": -0.72, "Pd2": -0.72, "Pd3": -1.1, "Sn1": 0.23, "Sn2": 0.15}, "mean_basin_volumes_Å3": {"Ca": 14.9, "Pd": 23.8, "Ga": 18.3, "Sn": 23.6}}, "structure": {"cell": {"a": 4.421, "c": 10.961}, "sites": [["Ca", "2g", 0, 0.5, 0.2535], ["Pd", "1a", 0, 0, 0], ["Pd", "1b", 0.5, 0.5, 0], ["Pd", "2g", 0, 0.5, 0.6291], ["Ga", "1c", 0.5, 0.5, 0.5], ["Sn", "1d", 0, 0, 0.5], ["Sn", "2g", 0, 0.5, 0.8677]], "relaxed_in": "r²SCAN", "starting_structure": "a guess, made by putting other elements into a known structure and scaling its cell"}, "ground_state": {"method": "r²SCAN", "program": "our DFT code", "energy_above_hull_meV_per_atom": 41, "magnetic_order": "none"}, "run_times": {"this_property": ["Our DFT code, r²SCAN single point with Bader charges (10 atoms, 384 k-points): 39 s on 4 vCPUs (AMD EPYC)."]}}